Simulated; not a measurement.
{"material": "P4₂/mnm MgTa₂O₆(100) on P4/nmm PbBrF(001)", "family": "junctions of semiconductors and insulators", "design": {"substrate": "PbBrF", "film": "MgTa2O6", "fit": 1}, "method": "One abrupt interface between two stoichiometric slabs in vacuum, at 0 K, with the film strained to the substrate. Indices are on the axes of each space group's standard setting. Each crystal was relaxed beforehand in r²SCAN+rVV10 in VASP. The learned potential PET-MAD ranked its faces and endings, and with D3 chose the arrangement, and but for magnetic metals and some other magnets set the film's thinning and inner displacements and each slab's far face, which DFT holds as they are. r²SCAN+rVV10 in our DFT code (PAW, 480 eV, dipole correction) relaxed up to 6 Å on each side of the interface, and the same atoms of each slab alone, for up to three pairs of endings. The values are those of the pair with the highest work of separation less the cost of its two cuts, which is the potential's less what the bare slabs gain in DFT. Band edges are those of the unstrained bulk crystals in HSE06, plus any spin–orbit shift, lined up by the atoms' potentials in each slab's middle, and followed to the interface along any field there. The spin–orbit shifts of PbBrF are HSE06's own, on that build. They're how far the whole zone's edges move, against the mean potential, when the coupling is turned on. The spin–orbit shifts of MgTa₂O₆ are from r²SCAN in VASP.", "check_against_measurements": {"summary": "The valence offsets were compared with published measurements on 103 pairs, whatever face was measured, and the conduction offsets on 40, many of them derived from measured gaps. They were 0.91 and 0.93 eV off (root mean square). Half of the valence offsets were within 0.38 eV, but 19 missed by over 1 eV, and the worst by 3.9 eV. Sorted afterwards, those with a face that is said to be made neutral by a partly filled plane, or with a warning of a field, did no better than predicting no change, and those with a gap of over 6 eV were about 1.2 eV off. The work and the dipole are unchecked. About a fifth of the library was added after this comparison: most of its magnets, ordered alloys and semimetals, every crystal of over 24 atoms, and those with Pr, Nd or a noble gas.", "properties": {"valence offset": {"bar": "missed, with a mean error in a change of 0.92 eV, against a bar of 0.35 and 1.76 for predicting no change", "least_change_taken_as_resolved": "0.95 eV"}, "conduction offset": {"bar": "missed, with a mean error in a change of 0.70 eV, against a bar of 0.35 and 1.42 for predicting no change", "least_change_taken_as_resolved": "0.95 eV"}}}, "warnings": ["Nothing tests how far the two crystals would react in time, or whether this interface could be grown. Other faces, endings or oxygen contents can give very different values."], "caution": "Some of these results are doubtful; see the notes after them.", "substrate": {"formula": "PbBrF", "space_group": "P4/nmm", "lattice_lengths_A": [4.174, 4.174, 7.55], "face": "(001)", "cells_in_the_ending": 1, "outer_planes_before_relaxing": "Br, Pb at 1.2 Å, F₂ at 2.6 Å", "on_the_relaxed_bare_face": "each element's outermost atom lies at a depth of 0.0 Å for Br, 1.3 Å for Pb and 2.7 Å for F", "hse06_gap_eV": 3.18, "r2scan_rvv10_gap_without_spin_orbit_coupling_eV": 2.93, "spin_orbit_coupling_included": true, "bare_ionisation_energy_eV": 7.61, "bare_electron_affinity_eV": 4.43}, "film": {"formula": "MgTa2O6", "space_group": "P4_2/mnm", "lattice_lengths_A": [4.706, 4.706, 9.176], "face": "(100)", "cells_in_the_ending": 1, "outer_planes_before_relaxing": "O₃, MgTa₂ at 1.0 Å, O₃ at 1.9 Å, O₃ at 2.4 Å", "on_the_relaxed_bare_face": "each element's outermost atom lies at a depth of 0.0 Å for O, 0.9 Å for Mg and 1.1 Å for Ta", "note": "The lattice lengths are the unstrained crystal's, and the bare levels the strained film's.", "hse06_gap_eV": 4.44, "r2scan_rvv10_gap_without_spin_orbit_coupling_eV": 3.41, "spin_orbit_coupling_included": true, "bare_ionisation_energy_eV": 8.91, "bare_electron_affinity_eV": 4.47}, "fit": "2 cells of MgTa₂O₆(100) on 5 of PbBrF(001), with [010] along [120], in 87.1 Å² and 234 atoms; the film is strained by +1.7% and −0.8% in the plane and −0.3% along its normal", "values": {"valence_offset_eV": -0.99, "conduction_offset_eV": 0.27, "work_of_separation_J_per_m2": 0.29, "shortest_distance_across_A": 2.35, "interface_dipole_eV": 0.31, "alignment": "straddling (type I), with the lower conduction edge in PbBrF and the higher valence edge in PbBrF"}, "standard_errors": {}, "definitions": {"valence_offset_eV": "The film's valence edge less the substrate's.", "conduction_offset_eV": "The film's conduction edge less the substrate's.", "work_of_separation_J_per_m2": "The energy to part the interface into two relaxed slabs, with the film still strained.", "shortest_distance_across_A": "The shortest distance between an atom of the substrate and one of the film.", "interface_dipole_eV": "How far joining raises the film's levels against the substrate's, from where a common vacuum level puts them."}, "search": ["the learned potential PET-MAD, with D3's dispersion, relaxed 32 placings, and has a work of separation of 0.30 J/m² for this one", "PbBrF ends, before relaxing and in one cell of its face, in Br, Pb at 1.2 Å, F₂ at 2.6 Å", "MgTa₂O₆ ends, before relaxing and in one cell of its face, in O₃, MgTa₂ at 1.0 Å, O₃ at 1.9 Å, O₃ at 2.4 Å"], "other_endings": [], "bonding": "shortest distance across 2.35 Å (O–Pb, the film's atom first); contacts within 1.17 times their covalent radii and 0.7 Å of both atoms' shortest: O–Pb 1.1 per nm² at 2.35 Å, Mg–Br 1.1 per nm² at 2.80 Å, Ta–Br 3.4 per nm² at 2.83–3.34 Å", "structure": {"cell_A": [[4.174, 8.348, 0.0], [-8.348, 4.174, 0.0], [0.0, 0.0, 56.0]], "symbols": "Br Pb F F Pb Br Br Pb F F Pb Br Br Pb F F Pb Br Br Pb F F Pb Br Br Pb F F Pb Br Br Pb F F Pb Br Br Pb F F Pb Br Br Pb F F Pb Br Br Pb F F Pb Br Br Pb F F Pb Br Br Pb F F Pb Br Br Pb F F Pb Br Br Pb F F Pb Br Br Pb F F Pb Br Br Pb F F Pb Br O O O Mg Ta Ta O O O O O O Mg Ta Ta O O O O O O Mg Ta Ta O O O O O O Mg Ta Ta O O O O O O Mg Ta Ta O O O O O O Mg Ta Ta O O O O O O Mg Ta Ta O O O O O O Mg Ta Ta O O O O O O Mg Ta Ta O O O O O O Mg Ta Ta O O O O O O Mg Ta Ta O O O O O O Mg Ta Ta O O O O O O Mg Ta Ta O O O O O O Mg Ta Ta O O O O O O Mg Ta Ta O O O O O O Mg Ta Ta O O O", "substrate_atoms": 90, "positions_from_the_learned_potential_A": [[-2.08, 4.18, 7.58], [-4.18, 6.26, 8.85], [-4.17, 4.18, 10.32], [-2.08, 6.26, 10.31], [-2.09, 4.18, 11.77], [-4.17, 6.26, 12.98], [-2.09, 4.17, 15.25], [-4.17, 6.26, 16.44], [-4.17, 4.17, 17.89], [-2.09, 6.26, 17.89], [-2.09, 4.17, 19.34], [-4.17, 6.26, 20.53], [-2.09, 4.17, 22.79], [-4.19, 6.15, 24.06], [-4.26, 4.07, 25.54], [-2.13, 6.34, 25.45], [-2.06, 4.19, 27.19], [-4.24, 6.0, 28.08], [-2.08, 8.35, 7.58], [-4.18, 10.43, 8.85], [-4.17, 8.35, 10.32], [-2.08, 10.44, 10.31], [-2.09, 8.35, 11.77], [-4.17, 10.44, 12.98], [-2.09, 8.35, 15.25], [-4.17, 10.44, 16.44], [-4.17, 8.35, 17.89], [-2.09, 10.44, 17.89], [-2.09, 8.35, 19.34], [-4.17, 10.44, 20.53], [-2.09, 8.35, 22.79], [-4.16, 10.43, 23.95], [-4.16, 8.33, 25.46], [-2.12, 10.36, 25.53], [-2.15, 8.28, 26.93], [-4.36, 10.42, 28.15], [-6.26, 4.18, 7.58], [-0.0, 2.08, 8.85], [-8.35, 4.18, 10.32], [-6.26, 6.26, 10.31], [-6.26, 4.18, 11.77], [0.0, 2.09, 12.98], [-6.26, 4.17, 15.25], [0.0, 2.09, 16.44], [0.0, 0.0, 17.89], [-6.26, 6.26, 17.89], [-6.26, 4.17, 19.34], [0.0, 2.09, 20.53], [-6.26, 4.17, 22.79], [-0.02, 2.11, 24.03], [-0.03, 0.03, 25.49], [-6.27, 6.14, 25.47], [-6.36, 4.14, 27.07], [0.25, 2.23, 28.16], [-6.26, 8.35, 7.58], [-0.0, 6.26, 8.85], [0.0, 4.18, 10.32], [2.09, 6.26, 10.31], [2.09, 4.18, 11.77], [0.0, 6.26, 12.98], [2.09, 4.17, 15.25], [0.0, 6.26, 16.44], [0.0, 4.17, 17.89], [2.09, 6.26, 17.89], [2.09, 4.17, 19.34], [0.0, 6.26, 20.53], [2.09, 4.17, 22.79], [0.01, 6.27, 24.09], [0.13, 4.14, 25.38], [2.18, 6.4, 25.38], [-6.16, 8.31, 26.9], [0.1, 6.33, 27.64], [2.09, 8.35, 7.58], [-0.0, 10.43, 8.85], [0.0, 8.35, 10.32], [-2.08, 2.09, 10.31], [2.09, 8.35, 11.77], [-4.17, 2.09, 12.98], [2.09, 8.35, 15.25], [-4.17, 2.09, 16.44], [0.0, 8.35, 17.89], [-2.09, 2.09, 17.89], [2.09, 8.35, 19.34], [-4.17, 2.09, 20.53], [2.09, 8.35, 22.79], [-4.18, 2.1, 24.07], [-0.06, 8.5, 25.54], [-2.11, 2.09, 25.55], [2.18, 8.36, 26.9], [-0.56, 10.25, 29.19], [0.99, 2.55, 48.42], [-2.09, 4.1, 48.42], [-4.85, 5.16, 48.29], [-0.35, 3.73, 47.48], [-3.17, 5.06, 47.34], [-5.94, 6.45, 47.33], [-4.0, 6.86, 46.7], [-1.34, 5.5, 46.48], [1.67, 4.0, 46.48], [-6.55, 5.39, 45.92], [-3.65, 3.94, 45.93], [-0.95, 2.53, 45.89], [-3.48, 7.91, 45.04], [2.08, 5.15, 45.02], [-0.67, 6.52, 45.02], [0.31, 5.05, 44.14], [-2.41, 6.37, 44.08], [-5.35, 7.84, 44.09], [0.73, 2.2, 43.62], [-2.22, 3.68, 43.62], [-4.9, 5.06, 43.57], [-0.33, 3.76, 42.68], [-3.11, 5.15, 42.67], [-5.9, 6.55, 42.68], [-4.12, 6.63, 41.77], [-1.38, 5.34, 41.72], [1.56, 3.86, 41.72], [-6.6, 5.33, 41.28], [-3.66, 3.86, 41.28], [-0.99, 2.46, 41.23], [-3.46, 7.94, 40.33], [2.11, 5.16, 40.33], [-0.68, 6.54, 40.33], [0.33, 5.07, 39.42], [-2.41, 6.36, 39.37], [-5.35, 7.84, 39.38], [0.72, 2.19, 38.94], [-2.22, 3.67, 38.94], [-4.89, 5.06, 38.88], [-0.33, 3.76, 37.98], [-3.11, 5.15, 37.98], [-5.9, 6.55, 37.99], [-4.12, 6.63, 37.08], [-1.38, 5.34, 37.03], [1.56, 3.86, 37.03], [-6.6, 5.33, 36.59], [-3.66, 3.86, 36.59], [-0.99, 2.46, 36.54], [-3.46, 7.94, 35.64], [2.11, 5.16, 35.64], [-0.68, 6.54, 35.63], [0.31, 5.05, 34.75], [-2.4, 6.33, 34.65], [-5.32, 7.84, 34.7], [0.74, 2.21, 34.25], [-2.23, 3.64, 34.17], [-4.91, 5.02, 34.16], [-0.33, 3.74, 33.33], [-3.15, 5.12, 33.28], [-5.88, 6.53, 33.34], [-4.1, 6.65, 32.39], [-1.39, 5.3, 32.31], [1.57, 3.96, 32.48], [-6.59, 5.53, 31.86], [-3.68, 3.93, 31.76], [-0.81, 2.6, 31.7], [-3.45, 7.92, 30.92], [2.09, 5.04, 31.06], [-0.69, 6.45, 31.0], [0.36, 5.02, 30.2], [-2.01, 6.91, 29.83], [-5.3, 8.13, 29.96], [3.07, 6.72, 48.42], [-0.0, 8.28, 48.42], [-2.77, 9.33, 48.29], [1.74, 7.9, 47.48], [-1.08, 9.24, 47.34], [-3.85, 10.62, 47.33], [-1.91, 11.03, 46.7], [0.74, 9.68, 46.48], [3.76, 8.18, 46.48], [-4.46, 9.56, 45.92], [-1.56, 8.11, 45.93], [1.14, 6.7, 45.89], [-5.57, 3.73, 45.04], [-0.01, 0.98, 45.02], [-2.76, 2.35, 45.02], [2.4, 9.22, 44.14], [-0.32, 10.55, 44.08], [-3.26, 12.02, 44.09], [2.82, 6.38, 43.62], [-0.13, 7.86, 43.62], [-2.81, 9.23, 43.57], [1.76, 7.94, 42.68], [-1.02, 9.33, 42.67], [-3.81, 10.72, 42.68], [-2.03, 10.81, 41.77], [0.7, 9.51, 41.72], [3.64, 8.03, 41.72], [-4.51, 9.51, 41.28], [-1.57, 8.03, 41.28], [1.1, 6.64, 41.23], [-5.55, 3.76, 40.33], [0.02, 0.98, 40.33], [-2.77, 2.37, 40.33], [-1.76, 0.89, 39.42], [-0.32, 10.54, 39.37], [-3.26, 12.02, 39.38], [2.81, 6.37, 38.94], [-0.13, 7.84, 38.94], [-2.8, 9.24, 38.88], [1.76, 7.94, 37.98], [-1.02, 9.33, 37.98], [-3.81, 10.72, 37.99], [-2.03, 10.81, 37.08], [0.7, 9.51, 37.03], [3.64, 8.03, 37.03], [-4.51, 9.51, 36.59], [-1.57, 8.03, 36.59], [1.1, 6.64, 36.54], [-5.55, 3.76, 35.64], [0.02, 0.98, 35.64], [-2.77, 2.37, 35.63], [-1.75, 0.9, 34.71], [-0.31, 10.55, 34.71], [-3.27, 12.03, 34.67], [2.79, 6.36, 34.2], [-0.08, 7.84, 34.23], [-2.8, 9.21, 34.2], [1.79, 7.96, 33.22], [-0.88, 9.36, 33.21], [-3.76, 10.61, 33.38], [-1.99, 10.84, 32.44], [0.73, 9.63, 32.28], [3.71, 8.06, 32.34], [-4.43, 9.64, 31.83], [-1.53, 8.07, 31.96], [1.19, 6.88, 31.59], [-5.59, 3.86, 31.11], [0.02, 0.82, 30.94], [-2.5, 2.54, 30.81], [-1.7, 0.89, 30.07], [-2.21, 3.65, 29.43], [-7.18, 4.01, 29.92]], "relaxed_positions_A": [[-2.08, 4.18, 7.58], [-4.18, 6.26, 8.85], [-4.17, 4.18, 10.32], [-2.08, 6.26, 10.31], [-2.09, 4.18, 11.77], [-4.17, 6.26, 12.98], [-2.09, 4.17, 15.25], [-4.17, 6.26, 16.44], [-4.17, 4.17, 17.89], [-2.09, 6.26, 17.89], [-2.09, 4.17, 19.34], [-4.17, 6.26, 20.53], [-2.09, 4.17, 22.79], [-4.17, 6.17, 24.02], [-4.23, 4.04, 25.5], [-2.12, 6.34, 25.44], [-2.04, 4.2, 27.11], [-4.28, 6.01, 28.0], [-2.08, 8.35, 7.58], [-4.18, 10.43, 8.85], [-4.17, 8.35, 10.32], [-2.08, 10.44, 10.31], [-2.09, 8.35, 11.77], [-4.17, 10.44, 12.98], [-2.09, 8.35, 15.25], [-4.17, 10.44, 16.44], [-4.17, 8.35, 17.89], [-2.09, 10.44, 17.89], [-2.09, 8.35, 19.34], [-4.17, 10.44, 20.53], [-2.09, 8.35, 22.79], [-4.15, 10.43, 23.92], [-4.14, 8.3, 25.42], [-2.08, 10.35, 25.49], [-2.15, 8.28, 26.83], [-4.33, 10.42, 28.04], [-6.26, 4.18, 7.58], [-0.0, 2.08, 8.85], [-8.35, 4.18, 10.32], [-6.26, 6.26, 10.31], [-6.26, 4.18, 11.77], [0.0, 2.09, 12.98], [-6.26, 4.17, 15.25], [0.0, 2.09, 16.44], [0.0, 0.0, 17.89], [-6.26, 6.26, 17.89], [-6.26, 4.17, 19.34], [0.0, 2.09, 20.53], [-6.26, 4.17, 22.79], [-0.0, 2.14, 23.99], [0.0, 0.04, 25.45], [-6.27, 6.17, 25.43], [-6.32, 4.15, 26.92], [0.25, 2.2, 28.12], [-6.26, 8.35, 7.58], [-0.0, 6.26, 8.85], [0.0, 4.18, 10.32], [2.09, 6.26, 10.31], [2.09, 4.18, 11.77], [0.0, 6.26, 12.98], [2.09, 4.17, 15.25], [0.0, 6.26, 16.44], [0.0, 4.17, 17.89], [2.09, 6.26, 17.89], [2.09, 4.17, 19.34], [0.0, 6.26, 20.53], [2.09, 4.17, 22.79], [0.02, 6.24, 24.05], [0.09, 4.15, 25.41], [2.16, 6.38, 25.37], [-6.16, 8.3, 26.89], [0.11, 6.36, 27.7], [2.09, 8.35, 7.58], [-0.0, 10.43, 8.85], [0.0, 8.35, 10.32], [-2.08, 2.09, 10.31], [2.09, 8.35, 11.77], [-4.17, 2.09, 12.98], [2.09, 8.35, 15.25], [-4.17, 2.09, 16.44], [0.0, 8.35, 17.89], [-2.09, 2.09, 17.89], [2.09, 8.35, 19.34], [-4.17, 2.09, 20.53], [2.09, 8.35, 22.79], [-4.16, 2.1, 24.01], [-0.03, 8.5, 25.51], [-2.08, 2.08, 25.49], [2.19, 8.35, 26.82], [-0.65, 10.23, 29.23], [0.96, 2.56, 48.38], [-2.12, 4.11, 48.39], [-4.88, 5.16, 48.26], [-0.38, 3.74, 47.44], [-3.2, 5.07, 47.3], [-5.97, 6.45, 47.3], [-4.02, 6.87, 46.66], [-1.37, 5.51, 46.44], [1.65, 4.01, 46.45], [-6.58, 5.4, 45.89], [-3.68, 3.94, 45.89], [-0.98, 2.54, 45.86], [-3.51, 7.91, 45.01], [2.05, 5.16, 44.98], [-0.7, 6.53, 44.98], [0.29, 5.06, 44.1], [-2.43, 6.38, 44.05], [-5.38, 7.85, 44.05], [0.7, 2.21, 43.59], [-2.24, 3.69, 43.58], [-4.93, 5.07, 43.53], [-0.36, 3.77, 42.64], [-3.14, 5.16, 42.64], [-5.92, 6.55, 42.64], [-4.14, 6.64, 41.74], [-1.41, 5.34, 41.69], [1.53, 3.86, 41.68], [-6.63, 5.34, 41.25], [-3.69, 3.87, 41.24], [-1.01, 2.47, 41.2], [-3.49, 7.95, 40.29], [2.08, 5.16, 40.3], [-0.71, 6.55, 40.29], [0.3, 5.07, 39.39], [-2.43, 6.37, 39.34], [-5.38, 7.85, 39.34], [0.7, 2.2, 38.9], [-2.24, 3.67, 38.9], [-4.92, 5.07, 38.85], [-0.36, 3.77, 37.95], [-3.14, 5.16, 37.94], [-5.92, 6.55, 37.95], [-4.14, 6.64, 37.04], [-1.41, 5.34, 36.99], [1.53, 3.86, 36.99], [-6.63, 5.34, 36.55], [-3.69, 3.87, 36.55], [-1.01, 2.47, 36.5], [-3.49, 7.95, 35.6], [2.08, 5.16, 35.6], [-0.71, 6.55, 35.6], [0.28, 5.05, 34.72], [-2.43, 6.34, 34.63], [-5.36, 7.84, 34.68], [0.7, 2.21, 34.21], [-2.26, 3.65, 34.15], [-4.94, 5.03, 34.13], [-0.36, 3.75, 33.29], [-3.17, 5.13, 33.24], [-5.91, 6.53, 33.3], [-4.13, 6.67, 32.37], [-1.43, 5.34, 32.29], [1.56, 3.97, 32.45], [-6.61, 5.53, 31.81], [-3.72, 3.93, 31.74], [-0.86, 2.6, 31.68], [-3.5, 7.94, 30.87], [2.02, 5.05, 31.01], [-0.74, 6.46, 30.93], [0.28, 4.96, 30.22], [-2.08, 6.93, 29.79], [-5.36, 8.17, 29.9], [3.04, 6.73, 48.38], [-0.03, 8.28, 48.39], [-2.8, 9.34, 48.26], [1.71, 7.91, 47.44], [-1.11, 9.25, 47.3], [-3.88, 10.63, 47.3], [-1.94, 11.04, 46.66], [0.71, 9.69, 46.44], [3.73, 8.18, 46.45], [-4.49, 9.57, 45.89], [-1.59, 8.12, 45.89], [1.11, 6.71, 45.86], [-5.59, 3.74, 45.01], [-0.04, 0.99, 44.98], [-2.78, 2.36, 44.98], [2.37, 9.23, 44.1], [-0.35, 10.56, 44.05], [-3.29, 12.02, 44.05], [2.79, 6.39, 43.59], [-0.16, 7.86, 43.58], [-2.84, 9.24, 43.53], [1.73, 7.95, 42.64], [-1.05, 9.34, 42.64], [-3.84, 10.73, 42.64], [-2.06, 10.82, 41.74], [0.68, 9.52, 41.69], [3.61, 8.04, 41.68], [-4.54, 9.51, 41.25], [-1.6, 8.04, 41.24], [1.07, 6.64, 41.2], [-5.58, 3.77, 40.29], [-0.01, 0.99, 40.3], [-2.8, 2.38, 40.29], [-1.79, 0.9, 39.39], [-0.35, 10.54, 39.34], [-3.29, 12.02, 39.34], [2.78, 6.37, 38.9], [-0.16, 7.85, 38.9], [-2.83, 9.24, 38.85], [1.73, 7.95, 37.95], [-1.05, 9.34, 37.94], [-3.84, 10.73, 37.95], [-2.06, 10.82, 37.04], [0.68, 9.52, 36.99], [3.61, 8.04, 36.99], [-4.54, 9.51, 36.55], [-1.6, 8.04, 36.55], [1.07, 6.64, 36.5], [-5.58, 3.77, 35.6], [-0.01, 0.99, 35.6], [-2.8, 2.38, 35.6], [-1.78, 0.91, 34.69], [-0.34, 10.55, 34.69], [-3.3, 12.03, 34.65], [2.76, 6.36, 34.17], [-0.12, 7.84, 34.2], [-2.83, 9.23, 34.16], [1.76, 7.97, 33.17], [-0.92, 9.36, 33.17], [-3.79, 10.63, 33.32], [-2.02, 10.87, 32.41], [0.7, 9.64, 32.26], [3.67, 8.07, 32.31], [-4.48, 9.63, 31.8], [-1.56, 8.07, 31.92], [1.15, 6.89, 31.53], [-5.62, 3.85, 31.04], [-0.02, 0.82, 30.89], [-2.54, 2.54, 30.77], [-1.76, 0.9, 30.04], [-2.27, 3.64, 29.38], [-7.22, 4.0, 29.89]], "largest_force_eV_per_A": 0.082}, "notes_on_the_results": {"warnings": ["The joined cell has rearranged, moving an atom of Br in PbBrF by 1.3 Å and an atom of O in MgTa₂O₆ by 2.7 Å, and another search could end elsewhere.", "The crystals have begun to react or mix, and the values include that. These atoms have lost at least half of their shortest bonds to their own crystal, and are bonded to the other: 1 Br of PbBrF (from Pb to Mg) and 1 O of MgTa₂O₆ (from Mg to Pb).", "The comparison with measurements had no search of the whole zone, and took every spin–orbit shift from r²SCAN, so it doesn't test how the edges of PbBrF are found here."]}, "run_times": ["structure search with the learned potential PET-MAD and D3 (234 atoms): 653 s on 16 vCPUs (AMD EPYC).", "r²SCAN+rVV10 potentials and edges of a bulk crystal in our DFT code, 2 runs (6 to 18 atoms): 6 to 7 s each on 16 vCPUs (AMD EPYC).", "HSE06 band edges of a bulk crystal in our DFT code, 2 runs (6 to 18 atoms): 7 to 15 s each on 16 vCPUs (AMD EPYC, Intel Xeon).", "r²SCAN+rVV10 relaxation of a slab in our DFT code, 3 runs (90 to 234 atoms): 87 to 2,683 s each on 16 vCPUs (AMD EPYC, Intel Xeon).", "r²SCAN+rVV10 single point of a slab in our DFT code, 3 runs (90 to 234 atoms): 30 to 131 s each on 16 vCPUs (AMD EPYC, Intel Xeon).", "HSE06 band edges of PbBrF, at listed points and over the zone, in our DFT code (6 atoms): 11 s on 16 vCPUs (AMD EPYC).", "HSE06 band edges of PbBrF over the zone, without and with spin–orbit coupling, each started from r²SCAN, in our DFT code (6 atoms): 114 s on 16 vCPUs (Intel Xeon).", "HSE06 band edges of MgTa₂O₆, at listed points and over the zone, in our DFT code (18 atoms): 14 s on 16 vCPUs (AMD EPYC)."]}